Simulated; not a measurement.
{"reaction": "Ti(CH3)2Cp2 + Si2H6 → Ti(SiH3)(CH3)Cp2 + SiH3CH3", "what": "Silylation in the gas: CH3 on Ti changes places with SiH3 on the Si of Si2H6.", "abbreviations": {"Cp": "cyclopentadienyl, C5H5"}, "about": "One reaction of two uncharged molecules in the gas. The first is a precursor for atomic layer or chemical vapour deposition, a fragment of one or the product of its earlier exchanges, and the other a co-reactant, etchant, by-product or radical that it may meet. Such reactions run where doses overlap, and are only analogues of those on a surface. The reaction was listed by rule, so the same pair may react faster in another way, and its molecules may never have been made. Each is taken as a monomer, though some, such as BH3 and many of Al's, dimerise. Formulas show which atoms are joined, and no multiple bonds.", "method": {"program": "PySCF 2.15.1, in Gaussian basis sets with density fitting. Elements beyond Kr have scalar-relativistic core potentials, and lighter ones no relativity.", "search": "The learned potential OrbMol-v2 searched each molecule's shapes, conformers and spins. It sought the path from random guesses with the bonds half made, and by drawing the free molecules together, and followed each saddle down on both sides. Isomers of one complex are taken to interconvert freely.", "structures": "The lowest few forms of each molecule and the lowest path's saddles were relaxed in ωB97X-D3(BJ), in def2-TZVP with def2-SVP on C and H. So were that path's intermediates, and the reactants' complex and the deepest one where the potential binds them by over 34 kJ/mol, in one whole spin. That functional also gave the harmonic vibrations (by finite differences), the dipoles, the Mayer bond orders and the Hirshfeld charges, whose free atoms are spherical, spin-restricted Hartree–Fock ones.", "energies": "Single points on those structures in def2-TZVPD, with no counterpoise correction. ωB97M-V is the main method, and each molecule has the spin that is lowest in it. Open shells are unrestricted, and so is a singlet saddle, pair's complex or molecule with a partly filled d shell, where ωB97X-D3(BJ) finds that lower. Those states were tested for stability only in that functional, from which the others start. The d⁰ molecules of Cr, Ru and Os were tested too, unless a doubt says otherwise, but are taken as open shells only where all four functionals prefer that by 8 kJ/mol or more, since exact exchange favours it. Other singlet molecules are restricted and untested. r²SCAN has no exact exchange, and usually puts barriers too low. Spin–orbit coupling is left out, but for the levels of free O, OH and halogen atoms, which are from separate first-order PBE0 runs in our DFT code.", "thermal_terms": "Ideal gases at 1 bar, of rigid rotors with unscaled harmonic vibrations, each in one conformer. The entropy of modes under about 100 cm⁻¹ is damped by Grimme's formula. All the methods share these terms.", "rates": "Transition-state theory from the free reactants over each saddle, with Eckart's tunnelling. That is in series with their meeting, as hard spheres 5 Å across, and with the products' parting, by detailed balance with such a meeting (or for a single product, with its falling apart at kT/h). They're forward rates, in the limit of high pressure, with any complex in a steady state. An error of 10 kJ/mol changes one eightfold at 300 °C. The shared entropies' error can be tenfold too, and isn't in the spread."}, "known_errors": ["Against measurements on small molecules, ωB97M-V missed three of our five marks. Its reaction enthalpies are off by 7 kJ/mol on average (8%) in 27 cases with no transition metal, which passed, and by 20 (24%) in 14 with one, which missed. Its 16 rates of abstraction are off threefold on average, which passed. Its 12 other rates are off twentyfold, and their changes between like cases by 106%, which missed. The worst are its only two of transition metals: Ti(NMe2)4 with NH3 is ten million times too slow, for no known reason, and Fe(CO)4 with H2, which changes spin, 20,000 times too fast. Its 20 activation energies are off by 7 kJ/mol (42%), which missed. In that order CCSD(T), which lacks that Ti case, is off by 6%, 16%, elevenfold, eightfold and 21%. Four more cases have no calculated rate. Nearly all the rates are of silanes and germanes, and none is of Mo, W, Ru, Rh or Ir, nor of an exchange between centres, a silylation, an addition to an oxo or a transfer of O.", "In 47 random cases with a rate, most of them small, a separate search from other random starts gave one over ten times higher in 1 (2%), by 300,000 times, and over ten times lower in 2.", "DFT refines only the potential's lowest saddle for a stage, unless that fails. "], "molecules": {"Ti(CH3)2Cp2": {"spin": "singlet", "reacting_bonds": ["Ti–C 2.14 Å, order 1.11"], "dipole_D": 1.65, "symmetry_number": 2}, "Si2H6": {"spin": "singlet", "reacting_bonds": ["Si–Si 2.33 Å, order 0.95"], "charges_e": ["Si +0.20"], "dipole_D": 0.0, "symmetry_number": 6}, "Ti(SiH3)(CH3)Cp2": {"spin": "singlet", "reacting_bonds": ["Ti–Si 2.49 Å, order 0.83"], "dipole_D": 3.56, "symmetry_number": 1}, "SiH3CH3": {"spin": "singlet", "reacting_bonds": ["Si–C 1.87 Å, order 1.10"], "charges_e": ["Si +0.31"], "dipole_D": 0.83, "symmetry_number": 3}}, "reaction_enthalpy_at_298_K_kJ_mol": {"ωB97M-V": -65.7, "PW6B95-D3(BJ)": -62.0, "PBE0-D3(BJ)": -61.5, "r²SCAN-D4": -49.2, "range": "16.5 kJ/mol, 28% of their mean size", "signs": "agree"}, "of_which_zero_point_kJ_mol": 4.4, "reaction_entropy_at_298_K_J_mol_K": -4.8, "ωB97M-V_reaction_free_energy_at_1_bar_kJ_mol": {"100 °C": -63.9, "200 °C": -63.2, "300 °C": -62.4, "400 °C": -61.6}, "paths": [{"whole_spin": "singlet", "tries": 184, "path": "The lowest found. A lower one may exist.", "stages": [{"saddle_between": "the reactants' complex and the products' complex, by descents in DFT", "imaginary_mode_cm-1": "72i", "enthalpy_over_the_free_reactants_at_298_K_kJ_mol": {"ωB97M-V": 189.8, "PW6B95-D3(BJ)": 175.0, "PBE0-D3(BJ)": 178.5, "r²SCAN-D4": 183.2, "range": "14.8 kJ/mol, 8% of their mean size", "signs": "agree"}, "of_which_zero_point_kJ_mol": 5.4, "entropy_at_298_K_J_mol_K": -170.8, "parting": ["Ti–C 2.44 Å, order 0.49", "Si–Si 3.28 Å, order 0.25"], "forming": ["Ti–Si 4.25 Å, order 0.07", "Si–C 1.90 Å, order 0.95"], "charge_on_the_first_reactants_atoms_e": 0.56, "structure_Å": "Ti 0.00 0.00 0.00; C -2.30 -0.48 0.69; H -1.43 -0.93 1.23; H -2.72 -1.24 0.02; H -2.14 0.47 0.13; C -0.68 1.40 -1.50; H -1.34 0.88 -2.22; H 0.15 1.84 -2.06; H -1.25 2.23 -1.04; C 1.38 0.20 1.87; H 1.92 -0.66 2.27; C 1.84 1.11 0.87; H 2.81 1.09 0.38; C 0.84 2.09 0.68; H 0.89 2.93 0.00; C -0.25 1.76 1.53; H -1.19 2.30 1.60; C 0.10 0.61 2.28; H -0.53 0.06 2.98; C 0.68 -0.93 -2.05; H 0.73 -0.32 -2.95; C 1.72 -1.11 -1.10; H 2.72 -0.69 -1.17; C 1.24 -1.99 -0.09; H 1.78 -2.35 0.78; C -0.09 -2.33 -0.40; H -0.73 -2.96 0.22; C -0.45 -1.66 -1.60; H -1.42 -1.69 -2.09; Si -3.47 -0.15 2.15; H -2.80 0.58 3.25; H -4.31 -1.30 2.53; H -4.41 0.86 1.54; Si -1.45 -2.57 3.06; H -1.92 -3.53 1.97; H -1.47 -3.52 4.24; H 0.05 -2.66 2.72"}]}], "rates": {"°C": [100, 200, 300, 400], "log10_rate_constant_cm3_per_molecule_and_s": {"ωB97M-V": [-42.0, -36.3, -32.5, -29.9], "PW6B95-D3(BJ)": [-39.9, -34.6, -31.2, -28.7], "PBE0-D3(BJ)": [-40.4, -35.0, -31.5, -29.0], "r²SCAN-D4": [-41.1, -35.5, -31.9, -29.4], "range": [2.1, 1.7, 1.3, 1.2]}, "ωB97M-V_log10_chance_per_collision": [-32.5, -26.8, -23.1, -20.5], "ωB97M-V_limited_at_300_°C_by": "a saddle", "ωB97M-V_tunnelling_factor_at_the_highest_saddle": [1.0, 1.0, 1.0, 1.0]}, "doubts": ["Some of these results are doubtful; see the notes after them."], "notes_on_the_results": {"doubts": ["On the potential the singlet saddle's descent towards the reactants stops in a strained form, about 177 kJ/mol over them. The way between the two wasn't sought, so the barrier may be higher."]}, "run_times": ["search over shapes, conformers and spins, with the learned potential OrbMol-v2, 2 runs (29 atoms): 190 to 250 s each on 16 vCPUs (AMD EPYC).", "ωB97X-D3(BJ) relaxations and vibrations, and single points in four functionals, in PySCF (29 atoms): 4,002 s on 8 vCPUs (AMD EPYC).", "search over shapes, conformers and spins, with the learned potential OrbMol-v2, 2 runs (8 atoms): 14 to 16 s each on 4 vCPUs (Intel Xeon).", "ωB97X-D3(BJ) relaxations and vibrations, and single points in four functionals, in PySCF, 2 runs (8 atoms): 60 to 72 s each on 4 vCPUs (AMD EPYC).", "ωB97X-D3(BJ) relaxations and vibrations, and single points in four functionals, in PySCF (29 atoms): 2,589 s on 16 vCPUs (AMD EPYC).", "search for a reaction's path, with the learned potential OrbMol-v2, 2 runs (37 atoms): 2,606 to 2,953 s each on 16 vCPUs (AMD EPYC).", "ωB97X-D3(BJ) saddle search and vibrations, and single points in four functionals, in PySCF (37 atoms): 17,805 s on 16 vCPUs (AMD EPYC)."]}